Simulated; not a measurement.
{"material": "Fd-3m Pd₁₃Te₃(100) on P2₁/c As₂Se₃(010)", "family": "metals on semiconductors and insulators", "design": {"substrate": "As2Se3", "film": "Pd13Te3", "fit": 1}, "method": "One abrupt interface between two stoichiometric slabs in vacuum, at 0 K, with the film strained to the substrate. Indices are on the axes of each space group's standard setting. Each crystal was relaxed beforehand in r²SCAN+rVV10 in VASP. The learned potential PET-MAD ranked its faces and endings, and with D3 chose the arrangement, and but for magnetic metals and some other magnets set the film's thinning and inner displacements and each slab's far face, which DFT holds as they are. r²SCAN+rVV10 in our DFT code (PAW, 480 eV, dipole correction) relaxed up to 6 Å on each side of the interface, and the same atoms of each slab alone, for up to three pairs of endings. The values are those of the pair with the highest work of separation less the cost of its two cuts, which is the potential's less what the bare slabs gain in DFT. Band edges are those of the unstrained bulk crystals in HSE06, plus any spin–orbit shift from r²SCAN in VASP, lined up by the atoms' potentials in each slab's middle, and followed to the interface along any field there.", "check_against_measurements": {"summary": "The barriers were compared with published measurements on 249 pairs, whatever face was measured and with a pair's two barriers related by its measured gap, and were 0.45 eV off for electrons and 0.53 for holes (root mean square), with the largest misses on wide gaps. Their differences between two substrates under one metal beat predicting none, though for electrons only narrowly without the gaps of over 5 eV, but those between two metals on one substrate didn't: they were 0.44 eV off against 0.38, though 70% of those measured at 0.2 eV or more had the right sign. The works were compared with those of 62 pairs, mostly from liquid drops on ceramics or glass and then raised by 28% (the median by which the solid metals' calculated surface energies exceed their liquids' measured surface tensions), and were 0.76 J/m² too high on average, most of all on nitrides, SiC and diamond, and their differences were worse than predicting none (1.04 against 0.54 J/m²). The dipole is unchecked. Where two metals' barriers were calculated to differ by 0.65 eV or more, the measured difference was typically a third of that, so a ranking of metals is the calculation's, and may not hold in real contacts. The 25 electron barriers that were calculated at 0.6 eV or less, with 1.5 eV or more for holes, were 0.5 eV too low on average. About a fifth of the library was added after this comparison: most of its magnets, ordered alloys and semimetals, every crystal of over 24 atoms, and those with Pr, Nd or a noble gas. Eleven electron barriers with those metals, seven of them Cr's, were then 0.77 eV off, or 0.43 without Cr on BN, which was 2.2 eV too low. Three more were stopped unfinished.", "properties": {"electron barrier": {"bar": "missed, with an error in a change of substrate of 0.63 eV, against a bar of 0.40 and 1.31 for predicting no change", "least_change_taken_as_resolved": "0.65 eV"}, "hole barrier": {"bar": "missed, with an error in a change of substrate of 0.80 eV, against a bar of 0.40 and 1.71 for predicting no change", "least_change_taken_as_resolved": "0.8 eV"}}, "failed": {"a barrier's change between two metals on one substrate": "an error of 0.44 eV, against a bar of 0.40 and 0.38 for predicting no change", "work of separation": "an error in a change of 1.04 J/m², against a bar of 0.45 and 0.54 for predicting no change"}}, "known_limit": "Against measurements of liquid metals on crystals with a gap, this method's works of separation did worse than predicting no change. They are those of ideal, clean faces, and can be many times the measured ones, above all on diamond, SiC and nitrides.", "warnings": ["Only those faces of Pd₁₃Te₃ that have small cells were tried, so it may have one of lower energy.", "Nothing tests how far the two crystals would react in time, or whether this interface could be grown. Other faces, endings or oxygen contents can give very different values."], "caution": "Some of these results are doubtful; see the notes after them.", "substrate": {"formula": "As2Se3", "space_group": "P2_1/c", "lattice_lengths_A": [4.306, 9.982, 12.828], "face": "(010)", "cells_in_the_ending": 1, "outer_planes_before_relaxing": "Se₂, As₂Se at 1.0 Å, As₂Se at 2.2 Å, Se₂ at 3.0 Å", "on_the_relaxed_bare_face": "each element's outermost atom lies at a depth of 0.0 Å for Se and 0.8 Å for As", "hse06_gap_eV": 1.96, "r2scan_rvv10_gap_without_spin_orbit_coupling_eV": 1.47, "spin_orbit_coupling_included": true, "bare_ionisation_energy_eV": 5.66, "bare_electron_affinity_eV": 3.69}, "film": {"formula": "Pd13Te3", "space_group": "Fd-3m", "lattice_lengths_A": [12.745, 12.745, 12.745], "face": "(100)", "cells_in_the_ending": 1, "outer_planes_before_relaxing": "Pd₆Te, Pd at 0.3 Å, Pd₆Te₂ at 1.8 Å", "on_the_relaxed_bare_face": "each element's outermost atom lies at a depth of 0.0 Å for Te and 0.6 Å for Pd", "note": "The lattice lengths are the unstrained crystal's, and the bare levels the strained film's.", "bare_work_function_eV": 4.8}, "fit": "2 cells of Pd₁₃Te₃(100) on 3 of As₂Se₃(010), with [010] along [101], in 156.6 Å² and 278 atoms; the film is strained by +1.4% and −4.9% in the plane and +3.4% along its normal", "values": {"electron_barrier_eV": 1.08, "hole_barrier_eV": 0.88, "work_of_separation_J_per_m2": 1.32, "shortest_distance_across_A": 2.35, "interface_dipole_eV": 0.03}, "standard_errors": {}, "definitions": {"electron_barrier_eV": "The substrate's conduction edge less the Fermi level.", "hole_barrier_eV": "The Fermi level less the substrate's valence edge.", "work_of_separation_J_per_m2": "The energy to part the interface into two relaxed slabs, with the film still strained.", "shortest_distance_across_A": "The shortest distance between an atom of the substrate and one of the film.", "interface_dipole_eV": "How far joining raises the film's levels against the substrate's, from where a common vacuum level puts them."}, "search": ["the learned potential PET-MAD, with D3's dispersion, relaxed 40 placings of 3 pairs of endings, and has a work of separation of 1.42 J/m² for this one", "As₂Se₃ ends, before relaxing and in one cell of its face, in Se₂, As₂Se at 1.0 Å, As₂Se at 2.2 Å, Se₂ at 3.0 Å", "Pd₁₃Te₃ ends, before relaxing and in one cell of its face, in Pd₆Te, Pd at 0.3 Å, Pd₆Te₂ at 1.8 Å"], "other_endings": ["in the same DFT with Pd₁₃Te₃ ending in Pd₃Te, Pd₆Te at 1.7 Å, Pd at 1.9 Å (the cut goes through a plane of Pd₆Te₂, and leaves it partly filled, with Pd₃Te), which ranks 0.05 J/m² behind: electron barrier 1.11 eV, hole barrier 0.85 eV, dipole −0.06 eV and work of separation 1.29 J/m², with a bare work function of 4.75 eV for Pd₁₃Te₃ and Pd–Se nearest across (its joined cell's furthest atom, of Pd, moved 1.76 Å; less sure, for a rearranged joined cell, a rearranged bare slab and the start of a reaction or of mixing)", "in the same DFT with Pd₁₃Te₃ ending in Pd₃Te, Pd₆Te at 1.6 Å, Pd at 1.8 Å (the cut goes through a plane of Pd₆Te₂, and leaves it partly filled, with Pd₃Te), which ranks 0.16 J/m² behind: electron barrier 1.04 eV, hole barrier 0.92 eV, dipole −0.02 eV and work of separation 1.17 J/m², with a bare work function of 4.72 eV for Pd₁₃Te₃ and Pd–As nearest across (its joined cell's furthest atom, of Se, moved 1.80 Å; less sure, for a rearranged joined cell and the start of a reaction or of mixing)"], "bonding": "shortest distance across 2.35 Å (Pd–As, the film's atom first); contacts within 1.17 times their covalent radii and 0.7 Å of both atoms' shortest: Pd–As 5.7 per nm² at 2.35–3.02 Å, Pd–Se 14.0 per nm² at 2.40–3.00 Å", "structure": {"cell_A": [[-0.109, 12.122, 0.0], [-12.919, 0.0, 0.0], [0.0, 0.0, 50.4]], "symbols": "Se Se As As Se Se As As Se Se Se Se As As Se Se As As Se Se Se Se As As Se Se As As Se Se Se Se As As Se Se As As Se Se Se Se As As Se Se As As Se Se Se Se As As Se Se As As Se Se Se Se As As Se Se As As Se Se Se Se As As Se Se As As Se Se Se Se As As Se Se As As Se Se Se Se As As Se Se As As Se Se Se Se As As Se Se As As Se Se Se Se As As Se Se As As Se Se Se Se As As Se Se As As Se Se Se Se As As Se Se As As Se Se Se Se As As Se Se As As Se Se Pd Pd Pd Pd Te Te Pd Pd Pd Pd Pd Pd Pd Pd Te Pd Pd Pd Pd Pd Te Te Pd Pd Pd Pd Pd Pd Pd Pd Te Pd Pd Pd Pd Pd Te Te Pd Pd Pd Pd Pd Pd Pd Pd Te Pd Pd Pd Pd Pd Te Te Pd Pd Pd Pd Pd Pd Pd Pd Te Pd Pd Pd Pd Pd Te Te Pd Pd Pd Pd Pd Pd Pd Pd Te Pd Pd Pd Pd Pd Te Te Pd Pd Pd Pd Pd Pd Pd Pd Te Pd Pd Pd Pd Pd Te Te Pd Pd Pd Pd Pd Pd Pd Pd Te Pd Pd Pd Pd Pd Te Te Pd Pd Pd Pd Pd Pd Pd Pd Te Pd", "substrate_atoms": 150, "positions_from_the_learned_potential_A": [[-6.3, 10.37, 7.04], [-6.23, 4.96, 7.2], [-4.76, 12.05, 7.89], [-4.67, 3.3, 8.03], [-8.28, 7.64, 8.09], [-6.08, 1.57, 9.03], [-6.87, 9.35, 9.12], [-6.87, 6.02, 9.24], [-8.44, 11.0, 9.95], [-8.4, 4.33, 10.12], [-4.49, 7.92, 12.02], [-4.44, 1.18, 12.31], [-6.0, 6.2, 12.87], [-6.0, 2.86, 13.09], [-6.81, 10.65, 13.14], [-4.6, 4.59, 14.1], [-8.21, 8.92, 14.14], [-8.1, 0.13, 14.36], [-6.64, 7.25, 14.92], [-6.59, 1.86, 15.21], [-6.44, 10.26, 17.02], [-6.39, 4.88, 17.3], [-4.93, 11.99, 17.86], [-4.82, 3.2, 18.08], [-8.43, 7.53, 18.13], [-6.22, 1.47, 19.09], [-7.02, 9.26, 19.13], [-7.03, 5.93, 19.35], [-8.59, 10.94, 19.92], [-8.54, 4.2, 20.2], [-4.49, 7.92, 22.01], [-4.44, 1.18, 22.29], [-6.0, 6.2, 22.85], [-6.0, 2.86, 23.07], [-6.81, 10.65, 23.12], [-4.6, 4.59, 24.08], [-8.21, 8.92, 24.13], [-8.1, 0.13, 24.34], [-6.64, 7.25, 24.91], [-6.59, 1.86, 25.19], [-6.24, 10.67, 27.19], [-6.46, 4.7, 27.2], [-4.49, 12.01, 28.09], [-4.95, 3.14, 28.29], [-8.15, 7.79, 27.98], [-6.52, 1.88, 29.63], [-7.01, 9.53, 29.19], [-6.3, 6.45, 28.86], [-8.71, 11.1, 30.05], [-8.35, 4.82, 30.41], [-1.99, 10.37, 7.04], [-1.93, 4.96, 7.2], [-0.45, 12.05, 7.89], [-0.37, 3.3, 8.03], [-3.98, 7.64, 8.09], [-1.77, 1.57, 9.03], [-2.56, 9.35, 9.12], [-2.56, 6.02, 9.24], [-4.14, 11.0, 9.95], [-4.09, 4.33, 10.12], [-0.18, 7.92, 12.02], [-0.13, 1.18, 12.31], [-1.69, 6.2, 12.87], [-1.7, 2.86, 13.09], [-2.5, 10.65, 13.14], [-0.29, 4.59, 14.1], [-3.91, 8.92, 14.14], [-3.79, 0.13, 14.36], [-2.34, 7.25, 14.92], [-2.28, 1.86, 15.21], [-2.13, 10.26, 17.02], [-2.08, 4.88, 17.3], [-0.63, 11.99, 17.86], [-0.51, 3.2, 18.08], [-4.12, 7.53, 18.13], [-1.91, 1.47, 19.09], [-2.72, 9.26, 19.13], [-2.72, 5.93, 19.35], [-4.29, 10.94, 19.92], [-4.23, 4.2, 20.2], [-0.18, 7.92, 22.01], [-0.13, 1.18, 22.29], [-1.69, 6.2, 22.85], [-1.7, 2.86, 23.07], [-2.5, 10.65, 23.12], [-0.29, 4.59, 24.08], [-3.91, 8.92, 24.13], [-3.79, 0.13, 24.34], [-2.34, 7.25, 24.91], [-2.28, 1.86, 25.19], [-2.7, 10.59, 27.29], [-2.28, 4.73, 27.05], [-0.92, 12.11, 27.79], [-0.63, 3.3, 27.99], [-4.37, 7.65, 27.93], [-1.9, 1.59, 29.28], [-1.61, 8.14, 31.0], [-2.73, 6.22, 28.98], [-4.5, 11.32, 30.57], [-4.28, 4.69, 30.21], [-10.61, 10.37, 7.04], [-10.54, 4.96, 7.2], [-9.07, 12.05, 7.89], [-8.98, 3.3, 8.03], [-12.59, 7.64, 8.09], [-10.39, 1.57, 9.03], [-11.17, 9.35, 9.12], [-11.17, 6.02, 9.24], [-12.75, 11.0, 9.95], [-12.7, 4.33, 10.12], [-8.8, 7.92, 12.02], [-8.74, 1.18, 12.31], [-10.3, 6.2, 12.87], [-10.31, 2.86, 13.09], [-11.11, 10.65, 13.14], [-8.91, 4.59, 14.1], [-12.52, 8.92, 14.14], [-12.4, 0.13, 14.36], [-10.95, 7.25, 14.92], [-10.89, 1.86, 15.21], [-10.75, 10.26, 17.02], [-10.69, 4.88, 17.3], [-9.24, 11.99, 17.86], [-9.12, 3.2, 18.08], [-12.74, 7.53, 18.13], [-10.53, 1.47, 19.09], [-11.33, 9.26, 19.13], [-11.34, 5.93, 19.35], [-12.9, 10.94, 19.92], [-12.85, 4.2, 20.2], [-8.8, 7.92, 22.01], [-8.74, 1.18, 22.29], [-10.3, 6.2, 22.85], [-10.31, 2.86, 23.07], [-11.11, 10.65, 23.12], [-8.91, 4.59, 24.08], [-12.52, 8.92, 24.13], [-12.4, 0.13, 24.34], [-10.95, 7.25, 24.91], [-10.89, 1.86, 25.19], [-10.57, 10.62, 26.91], [-10.54, 4.97, 27.47], [-9.23, 0.21, 28.02], [-8.99, 3.44, 28.42], [-12.75, 7.67, 27.94], [-10.52, 1.79, 29.6], [-11.28, 9.35, 28.91], [-11.44, 6.16, 29.44], [-12.75, 11.03, 29.74], [-0.38, 4.65, 30.06], [-5.08, 8.0, 43.36], [-7.67, 5.4, 43.36], [-7.9, 8.19, 43.15], [-4.83, 5.21, 43.14], [-7.85, 2.1, 43.34], [-11.32, 5.24, 43.34], [-11.26, 8.25, 43.22], [-8.07, 11.2, 43.19], [-12.85, 6.69, 41.72], [-9.58, 3.67, 41.87], [-3.14, 6.89, 41.72], [-9.63, 6.52, 41.74], [-6.51, 3.64, 41.64], [-6.25, 9.76, 41.64], [-9.65, 9.69, 41.91], [-6.37, 6.7, 41.4], [-4.54, 5.01, 40.21], [-8.2, 8.38, 40.2], [-8.07, 11.24, 40.05], [-11.21, 8.21, 40.05], [-8.03, 5.16, 40.06], [-4.74, 8.25, 40.05], [-11.3, 5.3, 39.92], [-7.86, 2.04, 39.92], [-9.58, 3.67, 38.52], [-6.38, 6.7, 38.43], [-6.41, 9.57, 38.43], [-6.35, 3.83, 38.43], [-9.46, 6.7, 38.43], [-3.3, 6.7, 38.43], [-12.84, 6.7, 38.43], [-9.64, 9.73, 38.29], [-4.84, 2.02, 36.91], [-1.4, 5.31, 36.9], [-7.94, 2.15, 36.81], [-11.17, 5.23, 36.78], [-7.97, 8.22, 36.79], [-4.8, 5.23, 36.78], [-4.72, 8.27, 36.63], [-8.06, 5.14, 36.71], [-6.5, 6.74, 35.08], [-9.67, 9.74, 35.3], [-9.51, 6.91, 35.1], [-3.18, 6.48, 35.11], [-6.61, 9.73, 35.06], [-6.29, 3.68, 35.2], [-9.51, 3.72, 35.2], [-12.8, 6.74, 35.01], [-11.03, 5.12, 33.68], [-8.1, 2.24, 33.63], [-8.09, 5.15, 33.34], [-4.66, 8.21, 33.54], [-8.15, 11.4, 33.49], [-11.07, 8.2, 33.35], [-5.01, 5.11, 33.29], [-8.28, 8.66, 33.09], [-10.16, 9.37, 31.13], [-12.84, 6.65, 32.03], [-6.68, 3.43, 31.6], [-6.06, 9.57, 31.49], [-3.05, 6.48, 32.01], [-9.98, 6.48, 31.44], [-6.5, 7.01, 32.25], [-3.1, 9.76, 31.78], [-11.48, 1.94, 43.36], [-1.26, 11.46, 43.36], [-1.39, 2.12, 43.15], [-11.35, 11.27, 43.14], [-1.45, 8.16, 43.34], [-4.92, 11.3, 43.34], [-4.74, 2.18, 43.22], [-1.55, 5.14, 43.19], [-6.33, 0.63, 41.72], [-3.18, 9.73, 41.87], [-9.54, 0.83, 41.72], [-3.11, 0.46, 41.74], [-0.11, 9.7, 41.64], [-12.65, 3.7, 41.64], [-3.14, 3.63, 41.91], [-12.78, 0.64, 41.4], [-11.06, 11.07, 40.21], [-1.69, 2.32, 40.2], [-1.56, 5.18, 40.05], [-4.69, 2.15, 40.05], [-1.62, 11.22, 40.06], [-11.14, 2.18, 40.05], [-4.9, 11.36, 39.92], [-1.46, 8.1, 39.92], [-3.18, 9.73, 38.52], [-12.79, 0.64, 38.43], [-12.81, 3.51, 38.43], [-12.87, 9.89, 38.43], [-2.94, 0.63, 38.43], [-9.71, 0.64, 38.43], [-6.33, 0.64, 38.43], [-3.12, 3.67, 38.29], [-11.36, 8.08, 36.91], [-7.92, 11.38, 36.9], [-1.55, 8.23, 36.72], [-4.85, 11.21, 36.78], [-1.52, 2.12, 36.75], [-11.3, 11.21, 36.83], [-11.04, 2.28, 36.71], [-1.66, 11.15, 36.66], [-12.7, 0.59, 35.29], [-3.25, 3.64, 35.22], [-3.27, 0.76, 35.13], [-9.53, 0.47, 35.27], [-12.84, 3.66, 35.23], [-12.65, 9.71, 35.06], [-3.21, 9.77, 35.2], [-6.3, 0.64, 34.97], [-4.76, 11.06, 33.57], [-1.69, 8.32, 33.64], [-1.58, 11.26, 33.58], [-11.01, 2.08, 33.66], [-1.47, 5.09, 33.66], [-4.87, 2.32, 33.36], [-11.07, 11.24, 33.3], [-1.5, 2.1, 33.67], [-2.86, 3.59, 31.9], [-6.27, 0.52, 31.9], [-12.88, 9.63, 31.9], [-12.68, 3.56, 32.11], [-9.36, 0.78, 31.66], [-3.15, 0.77, 31.99], [-12.76, 0.75, 32.31], [-9.88, 3.54, 31.73]], "relaxed_positions_A": [[-6.3, 10.37, 7.04], [-6.23, 4.96, 7.2], [-4.76, 12.05, 7.89], [-4.67, 3.3, 8.03], [-8.28, 7.64, 8.09], [-6.08, 1.57, 9.03], [-6.87, 9.35, 9.12], [-6.87, 6.02, 9.24], [-8.44, 11.0, 9.95], [-8.4, 4.33, 10.12], [-4.49, 7.92, 12.02], [-4.44, 1.18, 12.31], [-6.0, 6.2, 12.87], [-6.0, 2.86, 13.09], [-6.81, 10.65, 13.14], [-4.6, 4.59, 14.1], [-8.21, 8.92, 14.14], [-8.1, 0.13, 14.36], [-6.64, 7.25, 14.92], [-6.59, 1.86, 15.21], [-6.44, 10.26, 17.02], [-6.39, 4.88, 17.3], [-4.93, 11.99, 17.86], [-4.82, 3.2, 18.08], [-8.43, 7.53, 18.13], [-6.22, 1.47, 19.09], [-7.02, 9.26, 19.13], [-7.03, 5.93, 19.35], [-8.59, 10.94, 19.92], [-8.54, 4.2, 20.2], [-4.49, 7.92, 22.01], [-4.44, 1.18, 22.29], [-6.0, 6.2, 22.85], [-6.0, 2.86, 23.07], [-6.81, 10.65, 23.12], [-4.6, 4.59, 24.08], [-8.21, 8.92, 24.13], [-8.1, 0.13, 24.34], [-6.64, 7.25, 24.91], [-6.59, 1.86, 25.19], [-6.29, 10.61, 27.2], [-6.44, 4.67, 27.21], [-4.54, 11.97, 28.09], [-4.9, 3.12, 28.28], [-8.17, 7.74, 27.99], [-6.51, 1.87, 29.62], [-7.06, 9.51, 29.22], [-6.33, 6.41, 28.87], [-8.77, 11.13, 30.01], [-8.35, 4.76, 30.39], [-1.99, 10.37, 7.04], [-1.93, 4.96, 7.2], [-0.45, 12.05, 7.89], [-0.37, 3.3, 8.03], [-3.98, 7.64, 8.09], [-1.77, 1.57, 9.03], [-2.56, 9.35, 9.12], [-2.56, 6.02, 9.24], [-4.14, 11.0, 9.95], [-4.09, 4.33, 10.12], [-0.18, 7.92, 12.02], [-0.13, 1.18, 12.31], [-1.69, 6.2, 12.87], [-1.7, 2.86, 13.09], [-2.5, 10.65, 13.14], [-0.29, 4.59, 14.1], [-3.91, 8.92, 14.14], [-3.79, 0.13, 14.36], [-2.34, 7.25, 14.92], [-2.28, 1.86, 15.21], [-2.13, 10.26, 17.02], [-2.08, 4.88, 17.3], [-0.63, 11.99, 17.86], [-0.51, 3.2, 18.08], [-4.12, 7.53, 18.13], [-1.91, 1.47, 19.09], [-2.72, 9.26, 19.13], [-2.72, 5.93, 19.35], [-4.29, 10.94, 19.92], [-4.23, 4.2, 20.2], [-0.18, 7.92, 22.01], [-0.13, 1.18, 22.29], [-1.69, 6.2, 22.85], [-1.7, 2.86, 23.07], [-2.5, 10.65, 23.12], [-0.29, 4.59, 24.08], [-3.91, 8.92, 24.13], [-3.79, 0.13, 24.34], [-2.34, 7.25, 24.91], [-2.28, 1.86, 25.19], [-2.71, 10.58, 27.3], [-2.37, 4.71, 27.08], [-0.97, 12.14, 27.81], [-0.73, 3.28, 27.98], [-4.39, 7.68, 28.02], [-1.98, 1.59, 29.32], [-1.58, 8.13, 30.99], [-2.74, 6.24, 29.01], [-4.47, 11.32, 30.64], [-4.27, 4.65, 30.26], [-10.61, 10.37, 7.04], [-10.54, 4.96, 7.2], [-9.07, 12.05, 7.89], [-8.98, 3.3, 8.03], [-12.59, 7.64, 8.09], [-10.39, 1.57, 9.03], [-11.17, 9.35, 9.12], [-11.17, 6.02, 9.24], [-12.75, 11.0, 9.95], [-12.7, 4.33, 10.12], [-8.8, 7.92, 12.02], [-8.74, 1.18, 12.31], [-10.3, 6.2, 12.87], [-10.31, 2.86, 13.09], [-11.11, 10.65, 13.14], [-8.91, 4.59, 14.1], [-12.52, 8.92, 14.14], [-12.4, 0.13, 14.36], [-10.95, 7.25, 14.92], [-10.89, 1.86, 15.21], [-10.75, 10.26, 17.02], [-10.69, 4.88, 17.3], [-9.24, 11.99, 17.86], [-9.12, 3.2, 18.08], [-12.74, 7.53, 18.13], [-10.53, 1.47, 19.09], [-11.33, 9.26, 19.13], [-11.34, 5.93, 19.35], [-12.9, 10.94, 19.92], [-12.85, 4.2, 20.2], [-8.8, 7.92, 22.01], [-8.74, 1.18, 22.29], [-10.3, 6.2, 22.85], [-10.31, 2.86, 23.07], [-11.11, 10.65, 23.12], [-8.91, 4.59, 24.08], [-12.52, 8.92, 24.13], [-12.4, 0.13, 24.34], [-10.95, 7.25, 24.91], [-10.89, 1.86, 25.19], [-10.61, 10.56, 26.88], [-10.55, 4.94, 27.46], [-9.3, 0.2, 27.97], [-8.97, 3.4, 28.36], [-12.75, 7.67, 27.88], [-10.52, 1.8, 29.57], [-11.35, 9.35, 28.9], [-11.46, 6.13, 29.4], [-12.83, 11.02, 29.74], [-0.37, 4.64, 30.06], [-5.07, 8.0, 43.37], [-7.66, 5.41, 43.37], [-7.89, 8.19, 43.16], [-4.82, 5.21, 43.15], [-7.84, 2.1, 43.34], [-11.31, 5.25, 43.35], [-11.25, 8.25, 43.23], [-8.06, 11.2, 43.2], [-12.84, 6.7, 41.73], [-9.57, 3.68, 41.88], [-3.13, 6.89, 41.73], [-9.62, 6.52, 41.75], [-6.51, 3.64, 41.65], [-6.24, 9.77, 41.65], [-9.64, 9.7, 41.92], [-6.36, 6.7, 41.41], [-4.54, 5.01, 40.22], [-8.19, 8.39, 40.21], [-8.06, 11.25, 40.06], [-11.2, 8.22, 40.06], [-8.02, 5.16, 40.07], [-4.73, 8.25, 40.06], [-11.29, 5.31, 39.93], [-7.85, 2.04, 39.92], [-9.57, 3.68, 38.53], [-6.37, 6.7, 38.44], [-6.4, 9.57, 38.44], [-6.34, 3.83, 38.44], [-9.45, 6.7, 38.44], [-3.29, 6.71, 38.44], [-12.83, 6.7, 38.44], [-9.63, 9.73, 38.3], [-4.83, 2.02, 36.92], [-1.4, 5.32, 36.91], [-7.94, 2.16, 36.82], [-11.15, 5.24, 36.77], [-7.96, 8.22, 36.79], [-4.79, 5.21, 36.79], [-4.7, 8.29, 36.64], [-8.06, 5.13, 36.73], [-6.52, 6.73, 35.1], [-9.67, 9.73, 35.31], [-9.49, 6.89, 35.1], [-3.23, 6.47, 35.11], [-6.61, 9.72, 35.08], [-6.28, 3.68, 35.2], [-9.44, 3.72, 35.17], [-12.74, 6.73, 34.99], [-10.99, 5.1, 33.67], [-8.09, 2.27, 33.55], [-8.09, 5.2, 33.25], [-4.71, 8.23, 33.6], [-8.12, 11.35, 33.49], [-11.03, 8.2, 33.32], [-5.03, 5.14, 33.3], [-8.26, 8.61, 33.12], [-10.16, 9.35, 31.09], [-12.84, 6.64, 32.03], [-6.58, 3.44, 31.59], [-6.08, 9.6, 31.46], [-3.09, 6.56, 32.03], [-10.03, 6.39, 31.35], [-6.45, 7.03, 32.17], [-3.12, 9.69, 31.82], [-11.47, 1.94, 43.37], [-1.25, 11.47, 43.37], [-1.38, 2.13, 43.16], [-11.34, 11.28, 43.15], [-1.44, 8.16, 43.34], [-4.91, 11.31, 43.35], [-4.74, 2.19, 43.23], [-1.55, 5.14, 43.2], [-6.32, 0.64, 41.73], [-3.17, 9.74, 41.88], [-9.54, 0.83, 41.73], [-3.1, 0.46, 41.75], [-0.1, 9.71, 41.65], [-12.64, 3.71, 41.65], [-3.13, 3.64, 41.92], [-12.77, 0.64, 41.41], [-11.05, 11.07, 40.22], [-1.68, 2.33, 40.21], [-1.55, 5.19, 40.06], [-4.69, 2.16, 40.06], [-1.61, 11.22, 40.07], [-11.13, 2.19, 40.06], [-4.89, 11.37, 39.93], [-1.45, 8.1, 39.92], [-3.17, 9.74, 38.53], [-12.78, 0.64, 38.44], [-12.81, 3.51, 38.44], [-12.86, 9.9, 38.44], [-2.94, 0.64, 38.44], [-9.7, 0.64, 38.44], [-6.32, 0.64, 38.44], [-3.11, 3.67, 38.3], [-11.35, 8.09, 36.92], [-7.91, 11.38, 36.91], [-1.55, 8.21, 36.68], [-4.87, 11.22, 36.77], [-1.52, 2.13, 36.76], [-11.27, 11.21, 36.83], [-11.01, 2.31, 36.68], [-1.67, 11.13, 36.66], [-12.69, 0.59, 35.34], [-3.27, 3.63, 35.18], [-3.28, 0.77, 35.13], [-9.48, 0.48, 35.25], [-12.83, 3.7, 35.21], [-12.62, 9.72, 35.05], [-3.23, 9.81, 35.17], [-6.34, 0.67, 34.98], [-4.78, 11.1, 33.56], [-1.68, 8.3, 33.71], [-1.59, 11.27, 33.62], [-11.02, 2.05, 33.71], [-1.48, 5.14, 33.66], [-4.88, 2.27, 33.36], [-11.05, 11.24, 33.32], [-1.44, 2.07, 33.72], [-2.85, 3.58, 31.99], [-6.33, 0.49, 31.84], [-12.9, 9.65, 31.96], [-12.7, 3.57, 32.14], [-9.4, 0.75, 31.64], [-3.07, 0.78, 32.0], [-12.73, 0.73, 32.3], [-9.9, 3.5, 31.73]], "largest_force_eV_per_A": 0.032}, "notes_on_the_results": {"warnings": ["The joined cell has rearranged, moving an atom of As in As₂Se₃ by 2.5 Å, and another search could end elsewhere.", "The crystals have begun to react or mix, and the values include that. These atoms have lost at least half of their shortest bonds to their own crystal, and are bonded to the other: 1 As of As₂Se₃ (from Se to Pd) and 1 Se of As₂Se₃ (from As to Pd).", "Alone, the slab of Pd₁₃Te₃ has rearranged, moving an atom of Te by 1.6 Å. Its bare levels are that slab's, and the work is measured against it."]}, "run_times": ["structure search with the learned potential PET-MAD and D3 (278 atoms): 821 s on 16 vCPUs (AMD EPYC).", "r²SCAN+rVV10 potentials and edges of a bulk crystal in our DFT code (20 atoms): 7 s on 16 vCPUs (AMD EPYC).", "HSE06 band edges of a bulk crystal in our DFT code (20 atoms): 35 s on 16 vCPUs (AMD EPYC).", "r²SCAN+rVV10 relaxation of a slab in our DFT code, 3 runs (278 atoms): 1,494 to 2,803 s each on 60 vCPUs (AMD EPYC, Intel Xeon).", "r²SCAN+rVV10 single point of a slab in our DFT code, 3 runs (278 atoms): 435 to 673 s each on 60 vCPUs (AMD EPYC, Intel Xeon).", "r²SCAN+rVV10 relaxation of a slab in our DFT code, 4 runs (128 to 150 atoms): 335 to 862 s each on 16 vCPUs (Intel Xeon).", "r²SCAN+rVV10 single point of a slab in our DFT code, 4 runs (128 to 150 atoms): 275 to 716 s each on 16 vCPUs (Intel Xeon).", "r²SCAN+rVV10 relaxation of a slab in our DFT code, with no result as it stopped with an error, 6 runs: 760 to 1,561 s each on 16 vCPUs (Intel Xeon)."]}